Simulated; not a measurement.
{"series": "Adsorption of HfCp(NMe2)3 on layered materials", "what_changes": "the material", "about": "These values are gathered from the members' own records, and the series may have further members that aren't given here. A pair of members is compared in the methods that have both. The methods disagree on it if two put it in opposite orders, each by more than any stated margin, and it's otherwise too close to tell if one is within that margin. Signs are counted likewise. A percentage is null where the mean size is within the margin. Agreement between methods doesn't show that they're right.", "quantities": [{"quantity": "adsorption energy, in eV", "methods_and_checks": ["Plane-wave PAW DFT, with one adsorbate in a periodic slab's cell. A learned potential proposed the poses, r²SCAN+rVV10 relaxed the best, and the other functionals took its lowest structure, which they relaxed again on metals and left as it was elsewhere, so another form may be lower in them. Each value is for the lowest structure found in which the adsorbate stays whole, counted from the clean slab and the free adsorbate, and is negative for binding. A member that reacted in every start, or in effect in its lowest structure, is missing. Reactions weren't searched for and no barrier was calculated, so a member with no remark on a lower product may be only metastable too. Members can also differ in their cell, as each one's coverage shows, and unlike surfaces in their slab's thickness and in how fully they're ended."], "members": [{"member": "a free sheet of graphene", "note": "0.8 per nm²; no bond to the surface; its class is unchecked against measurements", "r²SCAN+rVV10": -0.69, "rev-vdW-DF2": -0.64, "RPBE-D3": -0.68}, {"member": "a free monolayer of h-BN", "note": "0.7 per nm²; no bond to the surface; its class is unchecked against measurements", "r²SCAN+rVV10": -0.66, "rev-vdW-DF2": -0.61, "RPBE-D3": -0.64, "HSE06-D3": -0.73, "ωB97M-V": -0.81}, {"member": "a free monolayer of MoS₂", "note": "0.7 per nm²; no bond to the surface; its class is unchecked against measurements", "r²SCAN+rVV10": -0.75, "rev-vdW-DF2": -0.71, "RPBE-D3": -0.84, "HSE06-D3": -1.07, "ωB97M-V": -0.91}, {"member": "a free monolayer of WS₂", "note": "0.7 per nm²; no bond to the surface; its class is unchecked against measurements", "r²SCAN+rVV10": -0.74, "rev-vdW-DF2": -0.7, "RPBE-D3": -0.86, "HSE06-D3": -1.12, "ωB97M-V": -0.91}, {"member": "a free monolayer of WSe₂", "note": "0.7 per nm²; no bond to the surface; its class is unchecked against measurements", "r²SCAN+rVV10": -0.75, "rev-vdW-DF2": -0.67, "RPBE-D3": -0.89, "HSE06-D3": -1.16, "ωB97M-V": -0.92}], "agreement": {"margin": 0.05, "all methods": {"on_each_member's_sign": {"agree": 5, "disagree": 0}, "on_each_pair's_order": {"agree": 4, "disagree": 0, "too_close_to_tell": 6}}, "rev-vdW-DF2 against r²SCAN+rVV10": {"on_each_member's_sign": {"agree": 5, "disagree": 0}, "on_each_pair's_order": {"agree": 4, "disagree": 0, "too_close_to_tell": 6}, "mean_difference": 0.052, "mean_absolute_difference_as_percent_of_the_mean_size": 7.2, "mean_absolute_difference_in_changes_between_members_as_percent_of_their_mean_size": null}, "RPBE-D3 against r²SCAN+rVV10": {"on_each_member's_sign": {"agree": 5, "disagree": 0}, "on_each_pair's_order": {"agree": 5, "disagree": 0, "too_close_to_tell": 5}, "mean_difference": -0.064, "mean_absolute_difference_as_percent_of_the_mean_size": 10.6, "mean_absolute_difference_in_changes_between_members_as_percent_of_their_mean_size": null}, "HSE06-D3 against r²SCAN+rVV10": {"on_each_member's_sign": {"agree": 4, "disagree": 0}, "on_each_pair's_order": {"agree": 3, "disagree": 0, "too_close_to_tell": 3}, "mean_difference": -0.295, "mean_absolute_difference_as_percent_of_the_mean_size": 40.7, "mean_absolute_difference_in_changes_between_members_as_percent_of_their_mean_size": null}, "ωB97M-V against r²SCAN+rVV10": {"on_each_member's_sign": {"agree": 4, "disagree": 0}, "on_each_pair's_order": {"agree": 3, "disagree": 0, "too_close_to_tell": 3}, "mean_difference": -0.163, "mean_absolute_difference_as_percent_of_the_mean_size": 22.4, "mean_absolute_difference_in_changes_between_members_as_percent_of_their_mean_size": null}}}]}